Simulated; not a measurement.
{"series": "added HCl (1/3 for each (1×1) cell), on bare (10-10) faces of the class: nitride", "what_changes": "the material, and with it the slab's cell and thickness", "about": "These values are gathered from the members' own records, and the series may have further members that aren't given here. A pair of members is compared in the methods that have both. The methods disagree on it if two put it in opposite orders, each by more than any stated margin, and it's otherwise too close to tell if one is within that margin. Signs are counted likewise. A percentage is null where the mean size is within the margin. Agreement between methods doesn't show that they're right.", "quantities": [{"quantity": "the mean energy of HCl(g) → HCl(surface, split or whole), in eV", "methods_and_checks": ["r²SCAN+rVV10, on the lowest structures that a search on learned potentials and DFT's relaxations found. A mean or a change counts from the starting surface. RPBE, rev-vdW-DF2 and HSE06 are single points on the r²SCAN+rVV10 structures and lattice, and of those only rev-vdW-DF2 has dispersion. The cell keeps the untreated lattice, so a modified layer can be strained. Energies have no zero-point, thermal or spin–orbit terms, and none is a barrier. These values haven't been checked against measurements."], "members": [{"member": "bare AlN(10-10), at 2.2 per nm²", "note": "The added atoms lie on the surface, and break none of its back bonds. Still whole: 0 of the 2 HCl.", "r²SCAN+rVV10": -3.71, "RPBE": -3.05, "rev-vdW-DF2": -3.44, "HSE06": -3.47}, {"member": "bare GaN(10-10), at 2.0 per nm²", "note": "The added atoms lie on the surface, and break none of its back bonds. Still whole: 0 of the 2 HCl.", "r²SCAN+rVV10": -3.35, "RPBE": -2.67, "rev-vdW-DF2": -3.07, "HSE06": -3.13}], "agreement": {"margin": 0.03, "all methods": {"on_each_member's_sign": {"agree": 2, "disagree": 0}, "on_each_pair's_order": {"agree": 1, "disagree": 0}}, "RPBE against r²SCAN+rVV10": {"on_each_member's_sign": {"agree": 2, "disagree": 0}, "on_each_pair's_order": {"agree": 1, "disagree": 0}, "mean_difference": 0.67, "mean_absolute_difference_as_percent_of_the_mean_size": 19.0, "mean_absolute_difference_in_changes_between_members_as_percent_of_their_mean_size": 5.6}, "rev-vdW-DF2 against r²SCAN+rVV10": {"on_each_member's_sign": {"agree": 2, "disagree": 0}, "on_each_pair's_order": {"agree": 1, "disagree": 0}, "mean_difference": 0.275, "mean_absolute_difference_as_percent_of_the_mean_size": 7.8, "mean_absolute_difference_in_changes_between_members_as_percent_of_their_mean_size": 2.8}, "HSE06 against r²SCAN+rVV10": {"on_each_member's_sign": {"agree": 2, "disagree": 0}, "on_each_pair's_order": {"agree": 1, "disagree": 0}, "mean_difference": 0.23, "mean_absolute_difference_as_percent_of_the_mean_size": 6.5, "mean_absolute_difference_in_changes_between_members_as_percent_of_their_mean_size": 5.6}}}, {"quantity": "the rise of the vacuum level over the slab's inside, in eV", "methods_and_checks": ["r²SCAN+rVV10, on the lowest structures that a search on learned potentials and DFT's relaxations found. A mean or a change counts from the starting surface. RPBE, rev-vdW-DF2 and HSE06 are single points on the r²SCAN+rVV10 structures and lattice, and of those only rev-vdW-DF2 has dispersion. The cell keeps the untreated lattice, so a modified layer can be strained. Energies have no zero-point, thermal or spin–orbit terms, and none is a barrier. These values haven't been checked against measurements."], "members": [{"member": "bare AlN(10-10), at 2.2 per nm²", "r²SCAN+rVV10": 0.98, "RPBE": 0.98, "rev-vdW-DF2": 0.92, "HSE06": 1.05}, {"member": "bare GaN(10-10), at 2.0 per nm²", "r²SCAN+rVV10": 0.8, "RPBE": 0.83, "rev-vdW-DF2": 0.74, "HSE06": 0.88}], "agreement": {"margin": 0.03, "all methods": {"on_each_member's_sign": {"agree": 2, "disagree": 0}, "on_each_pair's_order": {"agree": 1, "disagree": 0}}, "RPBE against r²SCAN+rVV10": {"on_each_member's_sign": {"agree": 2, "disagree": 0}, "on_each_pair's_order": {"agree": 1, "disagree": 0}, "mean_difference": 0.015, "mean_absolute_difference_as_percent_of_the_mean_size": 1.7, "mean_absolute_difference_in_changes_between_members_as_percent_of_their_mean_size": 16.7}, "rev-vdW-DF2 against r²SCAN+rVV10": {"on_each_member's_sign": {"agree": 2, "disagree": 0}, "on_each_pair's_order": {"agree": 1, "disagree": 0}, "mean_difference": -0.06, "mean_absolute_difference_as_percent_of_the_mean_size": 6.7, "mean_absolute_difference_in_changes_between_members_as_percent_of_their_mean_size": 0.0}, "HSE06 against r²SCAN+rVV10": {"on_each_member's_sign": {"agree": 2, "disagree": 0}, "on_each_pair's_order": {"agree": 1, "disagree": 0}, "mean_difference": 0.075, "mean_absolute_difference_as_percent_of_the_mean_size": 8.4, "mean_absolute_difference_in_changes_between_members_as_percent_of_their_mean_size": 5.6}}}]}